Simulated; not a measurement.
{"property": "how strain changes a point defect's energies", "host": "polar Hf0.5Zr0.5O2 with its cations ordered", "formula": "HfZrO4", "defect": "Ti on a site of Hf paired with an interstitial H", "symbol": "Ti_Hf–H_i", "method": "Plane-wave PAW DFT, in a supercell of 144 sites with one k-point away from Γ, Gaussian smearing of 0.01 eV and no symmetry, at 0 K and without vibrations, dispersion or spin–orbit coupling. Each charge starts from its own lowest site, structure and spin, which a search of many sites, rebonded shapes and random moves had found in r²SCAN and HSE06, without strain and with an older build. HSE06 relaxed the atoms to 0.005 eV/Å without strain, and to 0.01 at each strain of the series. DD-r²SCAN and r²SCAN each moved the atoms again, without strain. Each method has its own lattice and elastic constants, and its cutoff's middle is 510 eV in HSE06, 570 eV in DD-r²SCAN and 570 eV in r²SCAN. DD-r²SCAN is a dielectric-dependent global hybrid on r²SCAN, whose 20.5% of exact exchange is the inverse of r²SCAN's optical permittivity. Each relaxed cell was searched for lower electronic states, with an open shell's net spin held. A strained one starts from the unstrained structure and magnetic order, so another form may come lower under strain. Dipoles come from the stress less the perfect supercell's, averaged over the defect's own symmetry. Charged formation energies have Kumagai and Oba's correction, with r²SCAN's static permittivity and its slope in the strain. Their dipoles take the band edge's own slope, in place of the program's estimated offset.", "known_error": "Against measurements, and as a share of their mean size, HSE06 missed the volumes of 12 dopants in Si, Ge, GaAs and diamond by 20% on average, the pressure shifts of 16 levels in Si, Ge, GaAs and InP by 19%, and the traceless dipoles of 6 defects in Si and diamond by 26%, with every clear sign right. Most of those levels' shifts are largely the band's own. No other host was checked, and so no oxide or nitride.", "definitions": "Strain and stress are positive in tension. The conventional cell's a lies along x and its b in the plane of x and y, and tensors are listed as xx, yy, zz, yz, xz and xy. The elastic dipole is minus the formation energy's slope in the strain, with the atoms' chemical potentials fixed. The relaxation volume is that energy's slope in the pressure, where 1 Å³ is 6.24 meV/GPa. It's the crystal's change of volume at a fixed number of sites. An atom's listed neighbours are only its nearest, and may leave out bonds that are over about a tenth longer. A charged defect's values depend on where its electrons go, and have the Fermi level tied to the valence band's top unless they name the conduction band. Where a strain splits either edge, dipoles and slopes take its mean, while the series takes the highest valence state and the lowest conduction one. Under biaxial strain the crystal is a film on the named plane with a free face, and under uniaxial stress a bar along the named direction with free sides, both by linear elasticity. The values hold only for the printed form and its copies under the host's symmetry. Any form on an unlike site or along an unlike bond wasn't strained, though it can lie close in energy and have slopes of the other sign.", "notes": ["By the search it can also take the charge -3 and +2, at which it wasn't strained.", "All the methods share a supercell and k-point that needn't have the host's symmetry. Where an unpaired electron has nearly equal orbitals to choose from, that can pick one or turn the dipole."], "host_crystal": {"space_group": "Pc", "a_b_c_Å": {"HSE06": [5.256, 5.046, 5.072], "DD-r²SCAN": [5.242, 5.034, 5.059], "r²SCAN": [5.265, 5.051, 5.078]}, "β_in_HSE06_degrees": 90.2, "volume_per_atom_Å3": {"HSE06": 11.21, "DD-r²SCAN": 11.13, "r²SCAN": 11.25}, "bulk_modulus_GPa": {"HSE06": 215, "DD-r²SCAN": 227, "r²SCAN": 214}, "elastic_constants_in_HSE06_GPa": {"C11": 370, "C12": 141, "C13": 105, "C22": 415, "C23": 132, "C25": 3, "C33": 406, "C35": 3, "C44": 95, "C46": -2, "C55": 88, "C66": 130}, "band_gap_eV": {"HSE06": 5.63, "DD-r²SCAN": 6.36, "r²SCAN": 4.47}, "gap_under_pressure_meV_per_GPa": {"HSE06": 10.9, "DD-r²SCAN": 13.5, "r²SCAN": 13.0}, "dipole_to_add_per_unit_charge_for_the_conduction_band_in_HSE06_eV": [-0.3, 3.6, 4.3, 0.0, 0.6, 0.0]}, "states": [{"charge": 1, "net_spin_μB": 0, "structure_in_HSE06": {"point_group_within_0.1_Å": "1", "in_words": "One Ti has 7 O at 1.95 to 2.24 Å and 1 H at 2.33 Å, and lies 0.23 Å from a site of Hf, which in the perfect crystal has 7 neighbours at a mean 2.15 Å. One H lies between the sites, with 1 O at 0.97 Å.", "nearest_atoms_Å": ["Ti 0.07 1.15 0.16", "H -0.07 -1.15 -0.18", "O -0.82 -0.64 -0.51", "O 0.99 2.31 -1.11", "O -1.32 1.94 1.30", "O 1.21 2.31 1.32", "O 0.47 0.00 1.81", "O 1.65 0.00 -0.56", "O -1.57 1.92 -1.17"]}, "Bader_charges_and_volumes_in_HSE06": "Ti +2.44 e and 7.0 Å³; H +0.58 e and 1.6 Å³; the perfect host's Hf +2.78 e and 9.7 Å³; the perfect host's O -1.38 e and 11.9 Å³; the perfect host's Zr +2.74 e and 9.8 Å³", "elastic_dipole_eV": {"HSE06": [-2.1, -7.2, -4.7, 0.9, -0.1, 2.2], "DD-r²SCAN": [-2.9, -7.7, -5.2, 1.0, -0.1, 2.3], "r²SCAN": [-2.4, -6.8, -4.5, 1.0, -0.1, 2.1]}, "relaxation_volume_Å3": {"HSE06": -3.3, "DD-r²SCAN": -3.6, "r²SCAN": -3.3}, "relaxation_volume_with_the_Fermi_level_at_the_conduction_band_Å3": {"HSE06": -1.5, "DD-r²SCAN": -1.5, "r²SCAN": -1.2}, "slopes_of_the_formation_energy": {"meV_per_%_of_biaxial_strain": {"(0 0 1)": {"HSE06": 65, "DD-r²SCAN": 76, "r²SCAN": 66}}, "meV_per_%_of_strain_under_uniaxial_stress": {"[1 0 0]": {"HSE06": -8, "DD-r²SCAN": -3, "r²SCAN": -4}}}}, {"charge": 0, "net_spin_μB": 1, "structure_in_HSE06": {"point_group_within_0.04_Å": "1", "in_words": "One Ti has 6 O at 2.08 to 2.14 Å, 1 H at 2.31 Å and 1 O at 2.34 Å, and lies 0.18 Å from a site of Hf, which in the perfect crystal has 7 neighbours at a mean 2.15 Å. One H lies between the sites, with 1 O at 0.97 Å. The largest moments, in μB, are 0.87 on Ti.", "nearest_atoms_Å": ["Ti 0.07 1.14 0.19", "H -0.07 -1.13 -0.21", "O -0.84 -0.66 -0.55", "O 0.48 0.04 1.90", "O -1.41 2.00 1.37", "O 1.05 2.38 -1.15", "O 1.22 2.41 1.39", "O 1.70 -0.01 -0.61", "O -1.61 2.01 -1.19"]}, "Bader_charges_and_volumes_in_HSE06": "Ti +2.10 e and 8.2 Å³; H +0.57 e and 1.6 Å³", "elastic_dipole_eV": {"HSE06": [-0.9, -1.2, 0.9, 1.9, 0.1, 1.7], "DD-r²SCAN": [-1.1, -1.2, 0.8, 2.1, -0.1, 1.8], "r²SCAN": [-1.1, -1.2, 0.7, 2.0, -0.2, 1.6]}, "relaxation_volume_Å3": {"HSE06": -0.3, "DD-r²SCAN": -0.3, "r²SCAN": -0.4}, "slopes_of_the_formation_energy": {"meV_per_%_of_biaxial_strain": {"(0 0 1)": {"HSE06": 27, "DD-r²SCAN": 28, "r²SCAN": 27}}, "meV_per_%_of_strain_under_uniaxial_stress": {"[1 0 0]": {"HSE06": 7, "DD-r²SCAN": 8, "r²SCAN": 9}}}}, {"charge": -2, "net_spin_μB": 1, "structure_in_HSE06": {"point_group_within_0.04_Å": "1", "in_words": "One Ti has 6 O at 2.05 to 2.21 Å and 1 O at 2.49 Å, and lies on a site of Hf, which in the perfect crystal has 7 neighbours at a mean 2.15 Å. One H lies between the sites, with 1 Zr at 1.95 Å, 1 Hf at 1.98 Å, 2 O at 2.13 to 2.15 Å, 2 O at 2.30 to 2.31 Å and 1 Hf at 2.57 Å. One O has 1 Zr at 2.09 Å, 1 Ti at 2.11 Å, 1 H at 2.13 Å, 1 Hf at 2.24 Å, 1 Zr at 2.44 Å and 1 O at 2.51 Å, and lies 0.59 Å from a site of O, which in the perfect crystal has 3 neighbours at a mean 2.11 Å. The largest moments, in μB, are 0.89 on Ti.", "nearest_atoms_Å": ["H 0.01 1.24 0.70", "O -0.58 0.03 -0.94", "Ti 0.57 -1.26 0.26", "Zr 0.18 1.41 2.64", "Hf -1.92 1.35 0.27", "O 1.05 -0.35 2.03", "Zr 0.19 1.34 -2.37", "O 2.22 -0.23 -0.56", "O -0.87 -2.26 1.44", "O 1.57 -2.62 -1.06", "O -0.95 2.98 1.53", "O 1.78 -2.67 1.46", "O 1.83 2.45 1.46", "O -1.63 0.44 2.10", "Zr -2.30 -1.18 -2.20", "O -1.13 -2.46 -1.11", "O -3.03 -0.25 -0.44", "Hf 0.53 3.71 0.20"]}, "Bader_charges_and_volumes_in_HSE06": "Ti +2.10 e and 8.4 Å³; H -0.51 e and 5.4 Å³; O -1.37 e and 11.7 Å³", "elastic_dipole_eV": {"HSE06": [-3.0, 7.6, 7.5, -1.8, -2.6, -0.2], "DD-r²SCAN": [-3.2, 8.2, 8.2, -2.0, -3.1, -0.1], "r²SCAN": [-3.0, 7.8, 7.8, -2.0, -2.9, 0.0]}, "relaxation_volume_Å3": {"HSE06": 2.7, "DD-r²SCAN": 3.0, "r²SCAN": 3.0}, "relaxation_volume_with_the_Fermi_level_at_the_conduction_band_Å3": {"HSE06": -0.8, "DD-r²SCAN": -1.4, "r²SCAN": -1.2}, "slopes_of_the_formation_energy": {"meV_per_%_of_biaxial_strain": {"(0 0 1)": {"HSE06": -3, "DD-r²SCAN": -2, "r²SCAN": -1}}, "meV_per_%_of_strain_under_uniaxial_stress": {"[1 0 0]": {"HSE06": 65, "DD-r²SCAN": 72, "r²SCAN": 67}}}}], "levels": [{"transition": "(+1/0)", "above_the_valence_band_eV": {"HSE06": 3.36, "DD-r²SCAN": 3.66, "r²SCAN": 2.94}, "growth_of_its_distance_from_the_valence_band_meV_per_GPa": {"HSE06": 19, "DD-r²SCAN": 21, "r²SCAN": 18}, "growth_of_its_distance_from_the_conduction_band_meV_per_GPa": {"HSE06": -8, "DD-r²SCAN": -7, "r²SCAN": -5}}, {"transition": "(0/-2)", "above_the_valence_band_eV": {"HSE06": 4.27, "DD-r²SCAN": 4.64, "r²SCAN": 3.44}, "growth_of_its_distance_from_the_valence_band_meV_per_GPa": {"HSE06": 9, "DD-r²SCAN": 10, "r²SCAN": 10}, "growth_of_its_distance_from_the_conduction_band_meV_per_GPa": {"HSE06": 2, "DD-r²SCAN": 3, "r²SCAN": 3}}], "agreement_of_the_methods": "Each of the defect's volumes and slopes has 3 methods. Of the 11 that aren't close to zero, they agree on every sign, and their range is a median 11% of the largest size. They agree on the order of the charges' volumes.", "series_in_HSE06": {"hydrostatic_pressure": {"volume_change_%": [-1.5, 0.0, 1.5], "pressure_GPa": [3.38, 0.0, -3.06], "band_gap_eV": [5.668, 5.627, 5.598], "charge_+1": {"change_in_formation_energy_meV": [-76, 0, 50], "the_same_at_the_conduction_band_meV": [-35, 0, 21], "mean_distance_from_Ti_to_its_6_nearest_O_Å": [2.024, 2.026, 2.023], "mean_distance_from_H_to_its_1_nearest_O_Å": [0.966, 0.966, 0.966]}, "charge_0": {"change_in_formation_energy_meV": [-10, 0, 0], "mean_distance_from_Ti_to_its_6_nearest_O_Å": [2.095, 2.102, 2.105], "mean_distance_from_H_to_its_1_nearest_O_Å": [0.966, 0.966, 0.966]}, "charge_-2": {"change_in_formation_energy_meV": [54, 0, -55], "mean_distance_from_Ti_to_its_6_nearest_O_Å": [2.117, 2.122, 2.125], "mean_distance_from_H_to_its_1_nearest_Zr_Å": [1.943, 1.949, 1.956]}, "(+1/0)_above_the_valence_band_eV": [3.426, 3.36, 3.31], "(0/-2)_above_the_valence_band_eV": [4.3, 4.268, 4.241]}, "biaxial_strain_on_(0 0 1)": {"strain_%": [-2.0, -1.0, 0.0, 1.0, 2.0], "stress_GPa": [-10.21, -4.89, 0.0, 4.36, 8.01], "volume_change_per_unit_strain": 1.42, "band_gap_eV": [5.648, 5.638, 5.627, 5.625, 5.643], "rise_of_the_valence_top_beyond_its_mean_slope_meV": [0, -1, 0, -4, -19], "charge_+1": {"change_in_formation_energy_meV": [-173, -79, 0, 44, 15], "the_same_at_the_conduction_band_meV": [-152, -67, 0, 42, 31], "mean_distance_from_Ti_to_its_6_nearest_O_Å": [2.019, 2.024, 2.026, 2.023, 2.013], "mean_distance_from_H_to_its_1_nearest_O_Å": [0.965, 0.966, 0.966, 0.966, 0.966]}, "charge_0": {"change_in_formation_energy_meV": [-78, -33, 0, 17, 7], "mean_distance_from_Ti_to_its_6_nearest_O_Å": [2.089, 2.096, 2.102, 2.104, 2.103], "mean_distance_from_H_to_its_1_nearest_O_Å": [0.966, 0.966, 0.966, 0.966, 0.966]}, "charge_-2": {"change_in_formation_energy_meV": [-54, -11, 0, -13, -40], "mean_distance_from_Ti_to_its_6_nearest_O_Å": [2.118, 2.121, 2.122, 2.122, 2.121], "mean_distance_from_H_to_its_1_nearest_Zr_Å": [1.974, 1.961, 1.949, 1.941, 1.936]}, "(+1/0)_above_the_valence_band_eV": [3.455, 3.405, 3.36, 3.334, 3.352], "(0/-2)_above_the_valence_band_eV": [4.28, 4.28, 4.268, 4.253, 4.245]}, "uniaxial_stress_along_[1 0 0]": {"strain_%": [-1.0, 0.0, 1.0], "stress_GPa": [-3.24, 0.0, 2.98], "volume_change_per_unit_strain": 0.55, "band_gap_eV": [5.607, 5.627, 5.648], "charge_+1": {"change_in_formation_energy_meV": [3, 0, -15], "the_same_at_the_conduction_band_meV": [-16, 0, 7], "mean_distance_from_Ti_to_its_6_nearest_O_Å": [2.03, 2.026, 2.02], "mean_distance_from_H_to_its_1_nearest_O_Å": [0.965, 0.966, 0.967]}, "charge_0": {"change_in_formation_energy_meV": [-9, 0, 5], "mean_distance_from_Ti_to_its_6_nearest_O_Å": [2.102, 2.102, 2.1], "mean_distance_from_H_to_its_1_nearest_O_Å": [0.966, 0.966, 0.967]}, "charge_-2": {"change_in_formation_energy_meV": [-72, 0, 55], "mean_distance_from_Ti_to_its_6_nearest_O_Å": [2.124, 2.122, 2.119], "mean_distance_from_H_to_its_1_nearest_Zr_Å": [1.951, 1.949, 1.947]}, "(+1/0)_above_the_valence_band_eV": [3.348, 3.36, 3.38], "(0/-2)_above_the_valence_band_eV": [4.236, 4.268, 4.293]}}, "run_times": ["HSE06 relaxation and search for lower states of the perfect supercell, in the DFT code (144 atoms): 38 s on one H100.", "HSE06 relaxation and search for lower states, in the DFT code, 3 runs (145 atoms): 48 to 52 s each on one H100.", "HSE06 relaxations and searches for lower states under strain of the perfect supercell, in the DFT code, 2 runs (144 atoms): 71 to 140 s each on one H200.", "HSE06 relaxations and searches for lower states under strain of the perfect supercell, in the DFT code (144 atoms): 72 s on one H100.", "HSE06 relaxations and searches for lower states under strain, in the DFT code, 3 runs (145 atoms): 285 to 410 s each on one H100.", "DD-r²SCAN relaxation and search for lower states of the perfect supercell, in the DFT code (144 atoms): 51 s on one H100.", "DD-r²SCAN relaxation and search for lower states, in the DFT code, 3 runs (145 atoms): 51 to 97 s each on one H100.", "r²SCAN relaxation and search for lower states of the perfect supercell, in the DFT code (144 atoms): 185 s on 8 vCPUs (AMD EPYC).", "r²SCAN relaxation and search for lower states, in the DFT code, 3 runs (145 atoms): 237 to 993 s each on 8 vCPUs (AMD EPYC, Intel Xeon)."]}